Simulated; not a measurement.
{"formula": "Gd6IrO12", "space_group": "R-3", "property": "magnetic ground state among collinear orders", "method": {"name": "r²SCAN", "program": "dft", "known_error": "On compounds whose moments are Gd's in our tests, it told rightly whether a magnet has a net moment or is an antiferromagnet in 74 of 88, and gave a net moment to 14 of the 68 antiferromagnets."}, "notes": ["The moments are spins alone, and a site's is that within a sphere whose radius is about 0.4 of its atom's shortest bond. That holds only a third to three quarters of a 4d or 5d ion's spin.", "A label such as O2 counts that element's sites, in the structure's order.", "The values with spin–orbit coupling rest on a further run, with no atom moved and the spins started along c. All the others leave it out.", "With spin–orbit coupling a gap in r²SCAN is usually too narrow, so it needn't be nearer the real one than the gap without.", "The magnetic orders were compared without spin–orbit coupling, which is strong on Ir, and can change which is lowest."], "caution": "Some of these results are doubtful; see the notes after them.", "values": {"magnetic_order": "antiferromagnetic", "kind_of_order_is_decided_in_this_method": true, "net_moment_μB_per_formula_unit": 0.0, "site_moments_μB": {"Gd": [6.83, -6.83], "Ir": [1.21, -1.21], "O2": [0.16, -0.16]}, "with_spin_orbit": {"sizes_of_spin_moments_μB": {"Gd": 6.8, "Ir": 1.14, "O": {"from": 0.01, "to": 0.15}}}, "without_it_on_the_same_k_points": {"sizes_of_spin_moments_μB": {"Gd": 6.83, "Ir": 1.21, "O": {"from": 0.01, "to": 0.16}}}, "list_of_orders": [{"order": "the ground state's order (spins opposed in all of the Ir–Ir pairs at 6.53 Å, all of the Gd–Gd pairs at 3.61 Å and 2/5 at 3.65 Å)", "energy_meV_per_magnetic_atom": -9.2}, {"order": "spins opposed in 1/3 of the Ir–Ir pairs at 6.53 Å, all of the Gd–Gd pairs at 3.61 Å and 53% at 3.65 Å", "energy_meV_per_magnetic_atom": -6.5}, {"order": "spins opposed in none of the Ir–Ir pairs at 6.53 Å, all of the Gd–Gd pairs at 3.61 Å and 3/5 at 3.65 Å", "energy_meV_per_magnetic_atom": -5.0}, {"order": "Gd opposed to Ir", "energy_meV_per_magnetic_atom": -2.2}, {"order": "parallel spins", "energy_meV_per_magnetic_atom": 0}]}, "structure": {"cell": {"a": 9.893, "c": 9.472}, "sites": [["Gd", "18f", 0.0446, 0.2557, 0.645], ["Ir", "3a", 0, 0, 0], ["O", "18f", 0.0345, 0.2248, 0.402], ["O", "18f", 0.0417, 0.1838, 0.8906]], "relaxed_in": "r²SCAN", "starting_structure": "a guess, made by putting other elements into another crystal's structure, and relaxing or resizing it with learned potentials"}, "ground_state": {"method": "r²SCAN", "program": "dft", "energy_above_hull_meV_per_atom": 0}, "notes_on_the_results": {"notes": ["By their coarse meshes of k-points, the list's energies can be several meV off.", "Ir spins are opposed in all of the Ir–Ir pairs at 6.53 Å and in none at 8.51 Å. Gd spins are opposed in all of the Gd–Gd pairs at 3.61 Å and in 2/5 at 3.65 Å. The spins form alternating (001) layers, 3.2 Å apart.", "This is the lowest state found from 19 collinear starts. The list's distances and energies, per Gd or Ir atom, are from rougher runs with fewer k-points, on the structure relaxed from parallel spins. With the full k-points, and relaxed only where that promised a gain, this state lies 9.2 meV per Gd or Ir atom below parallel spins. The list leaves out further states, from −4.7 up.", "The ground state's band edges weren't searched for again with spin–orbit coupling, so its gap with that may be too wide.", "Without a U, the gap in r²SCAN of a compound with moments on an open d shell can be several times too narrow."]}}